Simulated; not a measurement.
{"material": "I-42d CuAlSe₂(110) on F-43m ScNiBi(110)", "family": "junctions of semiconductors and insulators", "design": {"substrate": "ScNiBi", "film": "CuAlSe2", "fit": 1}, "method": "One abrupt interface between two stoichiometric slabs in vacuum, at 0 K, with the film strained to the substrate. Indices are on the axes of each space group's standard setting. Each crystal was relaxed beforehand in r²SCAN+rVV10 in VASP. The learned potential PET-MAD ranked its faces and endings, and with D3 chose the arrangement, and but for magnetic metals and some other magnets set the film's thinning and inner displacements and each slab's far face, which DFT holds as they are. r²SCAN+rVV10 in our DFT code (PAW, 480 eV, dipole correction) relaxed up to 6 Å on each side of the interface, and the same atoms of each slab alone, for up to three pairs of endings. The values are those of the pair with the highest work of separation less the cost of its two cuts, which is the potential's less what the bare slabs gain in DFT. Band edges are those of the unstrained bulk crystals in HSE06, plus any spin–orbit shift from r²SCAN in VASP, lined up by the atoms' potentials in each slab's middle, and followed to the interface along any field there.", "check_against_measurements": {"summary": "The valence offsets were compared with published measurements on 103 pairs, whatever face was measured, and the conduction offsets on 40, many of them derived from measured gaps. They were 0.91 and 0.93 eV off (root mean square). Half of the valence offsets were within 0.38 eV, but 19 missed by over 1 eV, and the worst by 3.9 eV. Sorted afterwards, those with a face that is said to be made neutral by a partly filled plane, or with a warning of a field, did no better than predicting no change, and those with a gap of over 6 eV were about 1.2 eV off. The work and the dipole are unchecked. About a fifth of the library was added after this comparison: most of its magnets, ordered alloys and semimetals, every crystal of over 24 atoms, and those with Pr, Nd or a noble gas.", "properties": {"valence offset": {"bar": "missed, with a mean error in a change of 0.92 eV, against a bar of 0.35 and 1.76 for predicting no change", "least_change_taken_as_resolved": "0.95 eV"}, "conduction offset": {"bar": "missed, with a mean error in a change of 0.70 eV, against a bar of 0.35 and 1.42 for predicting no change", "least_change_taken_as_resolved": "0.95 eV"}}}, "known_limit": "Our DFT code often warns that a k-mesh, which is shifted off Γ, lacks the crystal's symmetry. For 107 bulk crystals with that warning, the HSE06 gaps were within 0.1 eV of VASP's. Its effect on the slabs is untested.", "warnings": ["Spin–orbit coupling may close or invert ScNiBi's gap, which these edges don't allow for, so they may be out by a few tenths of an eV.", "Nothing tests how far the two crystals would react in time, or whether this interface could be grown. Other faces, endings or oxygen contents can give very different values."], "substrate": {"formula": "ScNiBi", "space_group": "F-43m", "lattice_lengths_A": [6.195, 6.195, 6.195], "face": "(110)", "cells_in_the_ending": 1, "outer_planes_before_relaxing": "ScNiBi, ScNiBi at 2.2 Å", "on_the_relaxed_bare_face": "each element's outermost atom lies at a depth of 0.0 Å for Bi, 0.3 Å for Sc and 0.4 Å for Ni", "hse06_gap_eV": 0.2, "r2scan_rvv10_gap_without_spin_orbit_coupling_eV": 0.26, "spin_orbit_coupling_included": true, "bare_ionisation_energy_eV": 3.84, "bare_electron_affinity_eV": 3.63}, "film": {"formula": "CuAlSe2", "space_group": "I-42d", "lattice_lengths_A": [5.575, 5.575, 11.013], "face": "(110)", "cells_in_the_ending": 1, "outer_planes_before_relaxing": "CuAlSe₂, CuAlSe₂ at 2.0 Å", "on_the_relaxed_bare_face": "each element's outermost atom lies at a depth of 0.0 Å for Se, 1.1 Å for Al and 1.1 Å for Cu", "note": "The lattice lengths are the unstrained crystal's, and the bare levels the strained film's.", "hse06_gap_eV": 2.31, "r2scan_rvv10_gap_without_spin_orbit_coupling_eV": 1.52, "spin_orbit_coupling_included": true, "bare_ionisation_energy_eV": 5.92, "bare_electron_affinity_eV": 3.61}, "fit": "2 cells of CuAlSe₂(110) on 3 of ScNiBi(110), with [1-10] along [1-1-2], in 81.4 Å² and 195 atoms; the film is strained by −2.6% and −3.8% in the plane and +2.7% along its normal", "values": {"valence_offset_eV": -1.26, "conduction_offset_eV": 0.84, "work_of_separation_J_per_m2": 1.11, "shortest_distance_across_A": 2.33, "interface_dipole_eV": 0.82, "alignment": "straddling (type I), with the lower conduction edge in ScNiBi and the higher valence edge in ScNiBi"}, "standard_errors": {}, "definitions": {"valence_offset_eV": "The film's valence edge less the substrate's.", "conduction_offset_eV": "The film's conduction edge less the substrate's.", "work_of_separation_J_per_m2": "The energy to part the interface into two relaxed slabs, with the film still strained.", "shortest_distance_across_A": "The shortest distance between an atom of the substrate and one of the film.", "interface_dipole_eV": "How far joining raises the film's levels against the substrate's, from where a common vacuum level puts them."}, "search": ["the learned potential PET-MAD, with D3's dispersion, relaxed 32 placings, and has a work of separation of 1.14 J/m² for this one", "ScNiBi ends, before relaxing and in one cell of its face, in ScNiBi, ScNiBi at 2.2 Å", "CuAlSe₂ ends, before relaxing and in one cell of its face, in CuAlSe₂, CuAlSe₂ at 2.0 Å"], "other_endings": [], "bonding": "shortest distance across 2.33 Å (Al–Ni, the film's atom first); contacts within 1.17 times their covalent radii and 0.7 Å of both atoms' shortest: Al–Ni 2.5 per nm² at 2.33–2.35 Å, Se–Ni 2.5 per nm² at 2.43–2.52 Å, Se–Sc 4.9 per nm² at 2.61–3.03 Å, Cu–Bi 2.5 per nm² at 2.75–2.76 Å, Cu–Sc 2.5 per nm² at 2.84–2.91 Å, Al–Bi 1.2 per nm² at 2.89 Å, Al–Sc 1.2 per nm² at 2.97 Å, Se–Bi 1.2 per nm² at 3.10 Å", "structure": {"cell_A": [[4.381, 6.195, 0.0], [-8.761, 6.195, 0.0], [0.0, 0.0, 60.48]], "symbols": "Sc Ni Bi Sc Ni Bi Sc Ni Bi Sc Ni Bi Sc Ni Bi Sc Ni Bi Sc Ni Bi Sc Ni Bi Sc Ni Bi Sc Ni Bi Sc Ni Bi Sc Ni Bi Sc Ni Bi Sc Ni Bi Sc Ni Bi Sc Ni Bi Sc Ni Bi Sc Ni Bi Sc Ni Bi Sc Ni Bi Sc Ni Bi Sc Ni Bi Sc Ni Bi Sc Ni Bi Sc Ni Bi Sc Ni Bi Sc Ni Bi Sc Ni Bi Sc Ni Bi Sc Ni Bi Sc Ni Bi Sc Ni Bi Sc Ni Bi Se Cu Al Se Se Cu Al Se Se Cu Al Se Se Cu Al Se Se Cu Al Se Se Cu Al Se Se Cu Al Se Se Cu Al Se Se Cu Al Se Se Cu Al Se Se Cu Al Se Se Cu Al Se Se Cu Al Se Se Cu Al Se Se Cu Al Se Se Cu Al Se Se Cu Al Se Se Cu Al Se Se Cu Al Se Se Cu Al Se Se Cu Al Se Se Cu Al Se Se Cu Al Se Se Cu Al Se", "substrate_atoms": 99, "positions_from_the_learned_potential_A": [[-4.38, 6.3, 7.03], [-2.19, 7.84, 7.1], [-4.38, 3.16, 6.72], [-2.19, 9.29, 9.05], [-4.38, 10.83, 9.09], [-2.19, 6.18, 9.13], [-4.38, 6.2, 11.29], [-2.19, 7.75, 11.3], [-4.38, 9.29, 11.28], [-2.19, 9.29, 13.46], [-4.38, 10.84, 13.46], [-2.19, 6.2, 13.46], [-0.0, 6.2, 15.65], [-2.19, 7.74, 15.65], [-4.38, 9.29, 15.65], [-2.19, 9.29, 17.84], [-4.38, 4.65, 17.84], [-2.19, 6.2, 17.84], [-4.38, 6.2, 20.03], [-2.19, 7.74, 20.03], [-0.0, 9.29, 20.03], [-2.19, 9.29, 22.22], [-4.38, 10.84, 22.22], [-2.19, 6.2, 22.22], [-4.34, 6.18, 24.44], [-2.2, 7.72, 24.46], [-4.34, 9.29, 24.4], [-2.21, 9.27, 26.74], [-4.36, 10.82, 26.57], [-2.23, 6.2, 26.76], [-4.73, 6.16, 29.04], [-2.13, 7.69, 28.99], [-4.5, 9.34, 28.86], [-0.0, 0.11, 7.03], [-6.57, 7.84, 7.1], [-4.38, 9.36, 6.72], [-6.57, 9.29, 9.05], [0.0, 4.64, 9.09], [-6.57, 6.18, 9.13], [0.0, 0.0, 11.29], [-6.57, 7.75, 11.3], [0.0, 3.1, 11.28], [2.19, 3.1, 13.46], [0.0, 4.65, 13.46], [-6.57, 6.2, 13.46], [-4.38, 6.2, 15.65], [-6.57, 7.74, 15.65], [-0.0, 3.1, 15.65], [2.19, 3.1, 17.84], [-4.38, 10.84, 17.84], [-6.57, 6.2, 17.84], [0.0, 0.0, 20.03], [-6.57, 7.74, 20.03], [-4.38, 9.29, 20.03], [2.19, 3.1, 22.22], [0.0, 4.65, 22.22], [-6.57, 6.2, 22.22], [0.0, 0.0, 24.39], [-6.55, 7.74, 24.37], [0.0, 3.11, 24.38], [-6.5, 9.29, 26.5], [-0.01, 4.76, 26.45], [-6.56, 6.17, 26.55], [-8.65, 6.15, 28.78], [-6.62, 7.74, 28.67], [-0.03, 2.99, 28.32], [-0.0, 6.3, 7.03], [-2.19, 1.65, 7.1], [0.0, 3.16, 6.72], [-2.19, 3.09, 9.05], [-4.38, 4.64, 9.09], [2.19, 6.18, 9.13], [0.0, 6.2, 11.29], [-2.19, 1.55, 11.3], [-4.38, 3.1, 11.28], [-2.19, 3.1, 13.46], [-4.38, 4.65, 13.46], [2.19, 6.2, 13.46], [4.38, 6.2, 15.65], [2.19, 7.74, 15.65], [-0.0, 9.29, 15.65], [-2.19, 3.1, 17.84], [-0.0, 4.65, 17.84], [2.19, 6.2, 17.84], [-0.0, 6.2, 20.03], [2.19, 7.74, 20.03], [-0.0, 3.1, 20.03], [-2.19, 3.1, 22.22], [-4.38, 4.65, 22.22], [2.19, 6.2, 22.22], [-0.03, 6.22, 24.41], [-2.2, 1.56, 24.37], [-0.05, 9.29, 24.41], [-2.25, 3.09, 26.48], [-4.41, 4.61, 26.65], [2.21, 6.18, 26.57], [0.13, 6.03, 28.93], [2.27, 7.6, 28.75], [-4.16, 2.99, 28.83], [-0.32, 7.3, 53.76], [-0.51, 5.3, 52.63], [1.44, 8.24, 52.68], [-4.74, 10.47, 53.31], [-3.44, 7.38, 51.26], [-0.99, 7.89, 51.55], [3.08, 5.02, 51.28], [-5.69, 4.12, 51.19], [-4.65, 10.42, 49.26], [-2.37, 1.85, 49.25], [-0.21, 4.93, 49.25], [-0.25, 7.29, 49.27], [-5.72, 4.21, 47.25], [3.11, 4.93, 47.23], [-1.3, 8.05, 47.24], [-3.53, 7.3, 47.22], [-0.25, 7.3, 45.22], [-0.18, 4.93, 45.21], [-2.39, 1.85, 45.21], [-4.62, 10.41, 45.2], [-3.53, 7.31, 43.2], [-1.27, 8.03, 43.19], [3.09, 4.95, 43.19], [-5.72, 4.2, 43.17], [-4.63, 10.4, 41.18], [-2.37, 1.84, 41.16], [-0.2, 4.95, 41.16], [-0.24, 7.31, 41.15], [-5.72, 4.21, 39.15], [3.11, 4.93, 39.14], [-1.3, 8.05, 39.14], [-3.53, 7.3, 39.13], [-0.25, 7.3, 37.13], [-0.18, 4.93, 37.11], [-2.39, 1.85, 37.12], [-4.62, 10.41, 37.1], [-3.5, 7.29, 35.09], [-1.24, 8.03, 35.08], [3.05, 4.92, 35.11], [-5.71, 4.22, 35.11], [-4.6, 10.35, 33.15], [-2.2, 1.65, 32.94], [-0.22, 5.09, 33.08], [-0.18, 7.47, 33.01], [-6.12, 4.57, 31.19], [-3.7, 4.47, 31.17], [-1.34, 8.4, 31.1], [-3.22, 6.87, 31.06], [-6.89, 7.3, 53.76], [-7.08, 5.3, 52.63], [-5.13, 8.24, 52.68], [-2.55, 4.27, 53.31], [-1.25, 1.19, 51.26], [-7.57, 7.89, 51.55], [-3.5, 5.02, 51.28], [0.88, 4.12, 51.19], [-2.46, 4.22, 49.26], [-4.56, 8.04, 49.25], [-6.78, 4.93, 49.25], [-6.82, 7.29, 49.27], [0.85, 4.21, 47.25], [-3.46, 4.93, 47.23], [0.9, 1.85, 47.24], [-1.34, 1.11, 47.22], [-6.82, 7.3, 45.22], [-6.75, 4.93, 45.21], [-4.58, 8.05, 45.21], [-2.43, 4.21, 45.2], [-1.34, 1.11, 43.2], [0.92, 1.83, 43.19], [-3.49, 4.95, 43.19], [0.85, 4.2, 43.17], [-2.44, 4.21, 41.18], [-4.56, 8.03, 41.16], [-6.77, 4.95, 41.16], [-6.81, 7.31, 41.15], [0.85, 4.21, 39.15], [-3.46, 4.93, 39.14], [0.9, 1.85, 39.14], [-1.34, 1.11, 39.13], [-6.82, 7.3, 37.13], [-6.75, 4.93, 37.11], [-4.58, 8.05, 37.12], [-2.43, 4.21, 37.1], [-1.32, 1.08, 35.11], [0.9, 1.91, 35.15], [-3.47, 4.93, 35.09], [0.79, 4.28, 35.08], [-2.38, 4.06, 33.12], [-4.4, 7.94, 32.92], [-6.88, 5.22, 33.3], [-6.77, 7.54, 33.11], [0.86, 4.35, 31.12], [3.31, 4.69, 30.92], [1.22, 1.84, 30.83], [-1.2, 0.91, 30.91]], "relaxed_positions_A": [[-4.38, 6.3, 7.03], [-2.19, 7.84, 7.1], [-4.38, 3.16, 6.72], [-2.19, 9.29, 9.05], [-4.38, 10.83, 9.09], [-2.19, 6.18, 9.13], [-4.38, 6.2, 11.29], [-2.19, 7.75, 11.3], [-4.38, 9.29, 11.28], [-2.19, 9.29, 13.46], [-4.38, 10.84, 13.46], [-2.19, 6.2, 13.46], [0.0, 6.2, 15.65], [-2.19, 7.74, 15.65], [-4.38, 9.29, 15.65], [-2.19, 9.29, 17.84], [-4.38, 4.65, 17.84], [-2.19, 6.2, 17.84], [-4.38, 6.2, 20.03], [-2.19, 7.74, 20.03], [0.0, 9.29, 20.03], [-2.19, 9.29, 22.22], [-4.38, 10.84, 22.22], [-2.19, 6.2, 22.22], [-4.35, 6.19, 24.45], [-2.19, 7.72, 24.46], [-4.34, 9.29, 24.39], [-2.21, 9.27, 26.73], [-4.35, 10.82, 26.56], [-2.23, 6.21, 26.75], [-4.72, 6.16, 29.03], [-2.11, 7.69, 28.98], [-4.48, 9.3, 28.85], [-0.0, 0.11, 7.03], [-6.57, 7.84, 7.1], [-4.38, 9.36, 6.72], [-6.57, 9.29, 9.05], [0.0, 4.64, 9.09], [-6.57, 6.18, 9.13], [0.0, 0.0, 11.29], [-6.57, 7.75, 11.3], [0.0, 3.1, 11.28], [2.19, 3.1, 13.46], [0.0, 4.65, 13.46], [-6.57, 6.2, 13.46], [-4.38, 6.2, 15.65], [-6.57, 7.74, 15.65], [0.0, 3.1, 15.65], [2.19, 3.1, 17.84], [-4.38, 10.84, 17.84], [-6.57, 6.2, 17.84], [0.0, 0.0, 20.03], [-6.57, 7.74, 20.03], [-4.38, 9.29, 20.03], [2.19, 3.1, 22.22], [0.0, 4.65, 22.22], [-6.57, 6.2, 22.22], [0.01, -0.0, 24.39], [-6.55, 7.75, 24.37], [0.01, 3.1, 24.4], [-6.47, 9.33, 26.5], [0.01, 4.73, 26.56], [-6.57, 6.19, 26.55], [-8.68, 6.09, 28.79], [-6.65, 7.73, 28.7], [-0.01, 2.94, 28.34], [-0.0, 6.3, 7.03], [-2.19, 1.65, 7.1], [0.0, 3.16, 6.72], [-2.19, 3.09, 9.05], [-4.38, 4.64, 9.09], [2.19, 6.18, 9.13], [0.0, 6.2, 11.29], [-2.19, 1.55, 11.3], [-4.38, 3.1, 11.28], [-2.19, 3.1, 13.46], [-4.38, 4.65, 13.46], [2.19, 6.2, 13.46], [4.38, 6.2, 15.65], [2.19, 7.74, 15.65], [0.0, 9.29, 15.65], [-2.19, 3.1, 17.84], [0.0, 4.65, 17.84], [2.19, 6.2, 17.84], [0.0, 6.2, 20.03], [2.19, 7.74, 20.03], [0.0, 3.1, 20.03], [-2.19, 3.1, 22.22], [-4.38, 4.65, 22.22], [2.19, 6.2, 22.22], [-0.02, 6.22, 24.42], [-2.2, 1.57, 24.38], [-0.05, 9.3, 24.42], [-2.26, 3.13, 26.48], [-4.42, 4.64, 26.65], [2.23, 6.19, 26.56], [0.14, 6.15, 28.88], [2.3, 7.65, 28.72], [-4.13, 3.05, 28.83], [-0.33, 7.27, 53.77], [-0.52, 5.27, 52.63], [1.44, 8.21, 52.69], [-4.75, 10.44, 53.32], [-3.45, 7.35, 51.27], [-1.0, 7.86, 51.55], [3.07, 4.99, 51.29], [-5.7, 4.09, 51.2], [-4.66, 10.39, 49.27], [-2.37, 1.82, 49.26], [-0.22, 4.9, 49.25], [-0.26, 7.27, 49.28], [-5.73, 4.18, 47.25], [3.1, 4.9, 47.24], [-1.3, 8.02, 47.24], [-3.54, 7.27, 47.23], [-0.25, 7.28, 45.23], [-0.18, 4.91, 45.22], [-2.4, 1.82, 45.22], [-4.63, 10.38, 45.21], [-3.54, 7.28, 43.21], [-1.28, 8.0, 43.19], [3.08, 4.92, 43.2], [-5.73, 4.18, 43.18], [-4.64, 10.37, 41.18], [-2.37, 1.81, 41.17], [-0.21, 4.92, 41.17], [-0.25, 7.28, 41.16], [-5.73, 4.18, 39.16], [3.1, 4.9, 39.15], [-1.3, 8.02, 39.15], [-3.54, 7.27, 39.13], [-0.25, 7.28, 37.14], [-0.18, 4.91, 37.12], [-2.4, 1.82, 37.12], [-4.63, 10.38, 37.11], [-3.51, 7.26, 35.09], [-1.25, 8.0, 35.08], [3.03, 4.89, 35.11], [-5.73, 4.19, 35.11], [-4.64, 10.32, 33.15], [-2.2, 1.6, 32.96], [-0.27, 5.04, 33.01], [-0.18, 7.42, 33.0], [-6.15, 4.54, 31.15], [-3.72, 4.47, 31.17], [-1.32, 8.38, 31.09], [-3.24, 6.85, 31.07], [-6.9, 7.27, 53.77], [-7.09, 5.27, 52.63], [-5.14, 8.21, 52.69], [-2.56, 4.24, 53.32], [-1.26, 1.16, 51.27], [-7.57, 7.86, 51.55], [-3.5, 4.99, 51.29], [0.87, 4.09, 51.2], [-2.46, 4.2, 49.27], [-4.57, 8.01, 49.26], [-6.79, 4.9, 49.25], [-6.83, 7.27, 49.28], [0.84, 4.18, 47.25], [-3.47, 4.9, 47.24], [0.89, 1.82, 47.24], [-1.35, 1.08, 47.23], [-6.83, 7.28, 45.23], [-6.75, 4.91, 45.22], [-4.59, 8.02, 45.22], [-2.44, 4.18, 45.21], [-1.35, 1.09, 43.21], [0.91, 1.8, 43.19], [-3.49, 4.92, 43.2], [0.84, 4.18, 43.18], [-2.45, 4.18, 41.18], [-4.56, 8.0, 41.17], [-6.78, 4.92, 41.17], [-6.82, 7.28, 41.16], [0.84, 4.18, 39.16], [-3.47, 4.9, 39.15], [0.89, 1.82, 39.15], [-1.35, 1.08, 39.13], [-6.83, 7.28, 37.14], [-6.75, 4.91, 37.12], [-4.59, 8.02, 37.12], [-2.44, 4.18, 37.11], [-1.31, 1.06, 35.12], [0.89, 1.92, 35.17], [-3.47, 4.9, 35.08], [0.76, 4.28, 35.05], [-2.41, 4.01, 33.11], [-4.4, 7.92, 32.91], [-6.89, 5.16, 33.28], [-6.77, 7.5, 33.14], [0.81, 4.27, 31.01], [3.27, 4.62, 30.9], [1.25, 1.69, 30.86], [-1.22, 0.85, 30.91]], "largest_force_eV_per_A": 0.063}, "run_times": ["structure search with the learned potential PET-MAD and D3 (195 atoms): 247 s on 16 vCPUs (AMD EPYC).", "r²SCAN+rVV10 potentials and edges of a bulk crystal in our DFT code, 2 runs (3 to 8 atoms): 7 to 10 s each on 16 vCPUs (AMD EPYC).", "HSE06 band edges of a bulk crystal in our DFT code, 2 runs (3 to 8 atoms): 7 to 10 s each on 16 vCPUs (AMD EPYC).", "r²SCAN+rVV10 relaxation of a slab in our DFT code, 3 runs (96 to 195 atoms): 124 to 2,054 s each on 16 vCPUs (Intel Xeon).", "r²SCAN+rVV10 single point of a slab in our DFT code, 3 runs (96 to 195 atoms): 130 to 1,345 s each on 16 vCPUs (Intel Xeon)."]}